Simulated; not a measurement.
{"step": "Mo(HCl)(NH)* → Mo(NH)* + HCl*", "face": "β-Mo₂N(001)", "method": "r²SCAN+rVV10 single points in two plane-wave PAW programs, our DFT code and VASP 6.6.1 (at 600 eV, mostly on its GW or hard potentials, with real-space projectors and from a rough start in RPBE), on a saddle and the minima on its two sides, as rev-vdW-DF2 made them from a learned potential's path. They share the slab of 108 atoms, the k-mesh and the smearing. Both values are without spin, so that they can be compared. rev-vdW-DF2 found no moment at the saddle, though r²SCAN may have a lower, magnetic state. The minima needn't be the lowest states of the reactants and products, and a star marks what is adsorbed. This tests the programs, and says nothing of the functional's own error.", "bonded": {"before": "Mo to 4 Mo; N to 2 Mo", "top": "Mo to 4 Mo; Cl to 1 Mo; N to 2 Mo", "after": "Mo to 5 Mo and 1 N; Cl to 1 Mo; N to 2 Mo"}, "top_above_the_minimum_before_it_eV": {"our DFT code": 0.38, "VASP": 0.38, "difference": "0.000 eV, 0.0% of their mean size"}, "top_above_the_minimum_after_it_eV": {"our DFT code": 0.17, "VASP": 0.171, "difference": "0.001 eV, 0.6% of their mean size"}, "run_times": ["r²SCAN+rVV10 single point on a slab in our DFT code, with a search for lower electronic states, 3 runs (113 atoms): 321 to 610 s each on 16 vCPUs (AMD EPYC, Intel Xeon)."]}